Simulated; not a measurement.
{"material": "R-3m AgScO₂(01-12) on Fd-3m Ge(100)", "family": "junctions of semiconductors and insulators", "design": {"substrate": "Ge", "film": "AgScO2", "fit": 1}, "method": "One abrupt interface between two stoichiometric slabs in vacuum, at 0 K, with the film strained to the substrate. Indices are on the axes of each space group's standard setting. Each crystal was relaxed beforehand in r²SCAN+rVV10 in VASP. The learned potential PET-MAD ranked its faces and endings, and with D3 chose the arrangement, and but for magnetic metals and some other magnets set the film's thinning and inner displacements and each slab's far face, which DFT holds as they are. r²SCAN+rVV10 in our DFT code (PAW, 480 eV, dipole correction) relaxed up to 6 Å on each side of the interface, and the same atoms of each slab alone, for up to three pairs of endings. The values are those of the pair with the highest work of separation less the cost of its two cuts, which is the potential's less what the bare slabs gain in DFT. Band edges are those of the unstrained bulk crystals in HSE06, plus any spin–orbit shift from r²SCAN in VASP, lined up by the atoms' potentials in each slab's middle, and followed to the interface along any field there.", "check_against_measurements": {"summary": "The valence offsets were compared with published measurements on 103 pairs, whatever face was measured, and the conduction offsets on 40, many of them derived from measured gaps. They were 0.91 and 0.93 eV off (root mean square). Half of the valence offsets were within 0.38 eV, but 19 missed by over 1 eV, and the worst by 3.9 eV. Sorted afterwards, those with a face that is said to be made neutral by a partly filled plane, or with a warning of a field, did no better than predicting no change, and those with a gap of over 6 eV were about 1.2 eV off. The work and the dipole are unchecked. About a fifth of the library was added after this comparison: most of its magnets, ordered alloys and semimetals, every crystal of over 24 atoms, and those with Pr, Nd or a noble gas.", "properties": {"valence offset": {"bar": "missed, with a mean error in a change of 0.92 eV, against a bar of 0.35 and 1.76 for predicting no change", "least_change_taken_as_resolved": "0.95 eV"}, "conduction offset": {"bar": "missed, with a mean error in a change of 0.70 eV, against a bar of 0.35 and 1.42 for predicting no change", "least_change_taken_as_resolved": "0.95 eV"}}}, "known_limit": "Our DFT code often warns that a k-mesh, which is shifted off Γ, lacks the crystal's symmetry. For 107 bulk crystals with that warning, the HSE06 gaps were within 0.1 eV of VASP's. Its effect on the slabs is untested.", "warnings": ["Nothing tests how far the two crystals would react in time, or whether this interface could be grown. Other faces, endings or oxygen contents can give very different values."], "caution": "Some of these results are doubtful; see the notes after them.", "substrate": {"formula": "Ge", "space_group": "Fd-3m", "lattice_lengths_A": [5.658, 5.658, 5.658], "face": "(100)", "cells_in_the_ending": 1, "outer_planes_before_relaxing": "Ge, Ge at 1.4 Å, Ge at 2.8 Å", "hse06_gap_eV": 0.67, "r2scan_rvv10_gap_without_spin_orbit_coupling_eV": 0.44, "spin_orbit_coupling_included": true, "bare_ionisation_energy_eV": 4.46, "bare_electron_affinity_eV": 3.79}, "film": {"formula": "AgScO2", "space_group": "R-3m", "lattice_lengths_A": [3.199, 3.199, 18.572], "face": "(01-12)", "cells_in_the_ending": 1, "outer_planes_before_relaxing": "O, AgSc at 0.6 Å, O at 1.2 Å, O at 2.7 Å", "on_the_relaxed_bare_face": "each element's outermost atom lies at a depth of 0.0 Å for O, 0.7 Å for Sc and 0.7 Å for Ag", "note": "The lattice lengths are the unstrained crystal's, and the bare levels the strained film's.", "hse06_gap_eV": 3.52, "r2scan_rvv10_gap_without_spin_orbit_coupling_eV": 2.52, "spin_orbit_coupling_included": true, "bare_ionisation_energy_eV": 6.22, "bare_electron_affinity_eV": 2.7}, "fit": "4 cells of AgScO₂(01-12) on 5 of Ge(100), with [4-1-3-1] along [01-3], in 80.0 Å² and 202 atoms; the film is strained by −1.1% and −2.1% in the plane and +1.6% along its normal", "values": {"valence_offset_eV": -2.36, "conduction_offset_eV": 0.49, "work_of_separation_J_per_m2": 1.08, "shortest_distance_across_A": 1.88, "interface_dipole_eV": -0.6, "alignment": "straddling (type I), with the lower conduction edge in Ge and the higher valence edge in Ge"}, "standard_errors": {}, "definitions": {"valence_offset_eV": "The film's valence edge less the substrate's.", "conduction_offset_eV": "The film's conduction edge less the substrate's.", "work_of_separation_J_per_m2": "The energy to part the interface into two relaxed slabs, with the film still strained.", "shortest_distance_across_A": "The shortest distance between an atom of the substrate and one of the film.", "interface_dipole_eV": "How far joining raises the film's levels against the substrate's, from where a common vacuum level puts them."}, "search": ["the learned potential PET-MAD, with D3's dispersion, relaxed 30 placings, and has a work of separation of 1.14 J/m² for this one", "Ge ends, before relaxing and in one cell of its face, in Ge, Ge at 1.4 Å, Ge at 2.8 Å", "AgScO₂ ends, before relaxing and in one cell of its face, in O, AgSc at 0.6 Å, O at 1.2 Å, O at 2.7 Å", "the far face of Ge, away from the interface, is capped with hydrogen, which the count of atoms includes"], "other_endings": [], "bonding": "shortest distance across 1.88 Å (O–Ge, the film's atom first); contacts within 1.17 times their covalent radii and 0.7 Å of both atoms' shortest: O–Ge 2.5 per nm² at 1.88–1.89 Å, Ag–Ge 5.0 per nm² at 2.55–2.81 Å, Sc–Ge 2.5 per nm² at 2.81–3.22 Å", "structure": {"cell_A": [[4.001, 8.002, 0.0], [-8.002, 4.001, 0.0], [0.0, 0.0, 56.0]], "symbols": "Ge Ge Ge Ge Ge Ge Ge Ge Ge Ge Ge Ge Ge Ge Ge Ge H H Ge Ge Ge Ge Ge Ge Ge Ge Ge Ge Ge Ge Ge Ge Ge Ge H H Ge Ge Ge Ge Ge Ge Ge Ge Ge Ge Ge Ge Ge Ge Ge Ge H H Ge Ge Ge Ge Ge Ge Ge Ge Ge Ge Ge Ge Ge Ge Ge Ge H H Ge Ge Ge Ge Ge Ge Ge Ge Ge Ge Ge Ge Ge Ge Ge Ge H H O Ag Sc O O Ag Sc O O Ag Sc O O Ag Sc O O Ag Sc O O Ag Sc O O Ag Sc O O Ag Sc O O Ag Sc O O Ag Sc O O Ag Sc O O Ag Sc O O Ag Sc O O Ag Sc O O Ag Sc O O Ag Sc O O Ag Sc O O Ag Sc O O Ag Sc O O Ag Sc O O Ag Sc O O Ag Sc O O Ag Sc O O Ag Sc O O Ag Sc O O Ag Sc O O Ag Sc O O Ag Sc O", "substrate_atoms": 90, "positions_from_the_learned_potential_A": [[-4.0, 6.01, 8.28], [-4.0, 4.01, 9.65], [-2.0, 4.01, 11.06], [-2.0, 6.01, 12.48], [-4.0, 6.0, 13.9], [-4.0, 8.0, 15.32], [-2.0, 8.0, 16.73], [-2.0, 6.0, 18.15], [-4.0, 6.0, 19.56], [-4.0, 4.0, 20.97], [-2.0, 4.0, 22.39], [-2.0, 6.0, 23.8], [-4.01, 6.07, 25.18], [-4.03, 4.0, 26.45], [-2.13, 4.09, 27.95], [-2.68, 6.0, 29.38], [-2.81, 6.02, 7.33], [-5.19, 6.01, 7.34], [-4.0, 10.01, 8.28], [-4.0, 8.01, 9.65], [-2.0, 8.01, 11.06], [-2.0, 10.01, 12.48], [-4.0, 10.0, 13.9], [-4.0, 12.0, 15.32], [-6.0, 4.0, 16.73], [-2.0, 10.0, 18.15], [-4.0, 10.0, 19.56], [-4.0, 8.0, 20.97], [-2.0, 8.0, 22.39], [-2.0, 10.0, 23.8], [-4.01, 10.11, 25.23], [-4.04, 8.1, 26.58], [-2.04, 7.91, 27.97], [-1.4, 9.96, 29.16], [-2.81, 10.02, 7.33], [2.81, 6.01, 7.34], [0.01, 2.01, 8.28], [0.0, 0.01, 9.65], [-6.0, 4.01, 11.06], [-6.0, 6.01, 12.48], [-0.0, 2.0, 13.9], [-0.0, 4.0, 15.32], [-6.0, 8.0, 16.73], [-6.0, 6.0, 18.15], [0.0, 2.0, 19.56], [0.0, 0.0, 20.97], [-6.0, 4.0, 22.39], [-6.0, 6.0, 23.8], [-0.01, 2.0, 25.26], [-0.03, 0.06, 26.77], [-5.91, 4.08, 28.02], [-5.28, 5.92, 29.52], [-6.81, 6.02, 7.33], [-1.19, 2.01, 7.34], [0.01, 6.01, 8.28], [0.0, 4.01, 9.65], [-6.0, 8.01, 11.06], [2.0, 6.01, 12.48], [-0.0, 6.0, 13.9], [-0.0, 8.0, 15.32], [2.0, 8.0, 16.73], [2.0, 6.0, 18.15], [0.0, 6.0, 19.56], [-0.0, 4.0, 20.97], [-6.0, 8.0, 22.39], [2.0, 6.0, 23.8], [0.01, 5.93, 25.24], [0.01, 3.96, 26.74], [-5.94, 7.91, 28.13], [1.71, 5.73, 29.78], [1.19, 6.02, 7.33], [-1.19, 6.01, 7.34], [-4.0, 2.01, 8.28], [0.0, 8.01, 9.65], [2.0, 8.01, 11.06], [-2.0, 2.0, 12.48], [-0.0, 10.0, 13.9], [-4.0, 4.0, 15.32], [-2.0, 4.0, 16.73], [-2.0, 2.0, 18.15], [-4.0, 2.0, 19.56], [-0.0, 8.0, 20.97], [2.0, 8.0, 22.39], [-2.0, 2.0, 23.8], [0.01, 9.91, 25.21], [0.08, 7.89, 26.71], [2.04, 7.88, 28.32], [-2.86, 2.1, 29.19], [-2.81, 2.02, 7.33], [-1.19, 10.01, 7.34], [-4.74, 8.49, 48.67], [-4.12, 6.65, 48.0], [1.44, 4.96, 47.99], [2.51, 6.76, 47.47], [1.54, 4.67, 45.99], [-5.85, 6.82, 45.34], [2.64, 6.36, 45.41], [-5.23, 4.97, 44.74], [2.83, 5.82, 43.34], [-4.58, 7.98, 42.71], [-5.07, 4.48, 42.71], [-3.98, 6.13, 42.09], [1.08, 6.06, 40.64], [1.68, 4.21, 40.01], [-3.82, 5.71, 40.02], [-5.72, 6.37, 39.39], [-6.66, 4.29, 37.94], [-5.07, 9.45, 37.31], [-5.57, 5.95, 37.32], [-4.47, 7.6, 36.69], [-5.4, 5.48, 35.26], [1.2, 5.59, 34.69], [-4.31, 7.13, 34.62], [1.81, 3.76, 33.96], [-7.14, 5.53, 32.64], [-6.37, 3.71, 31.92], [-6.08, 7.23, 31.95], [-4.95, 8.92, 31.09], [-1.74, 9.49, 48.67], [-1.12, 7.65, 48.0], [-3.56, 9.96, 47.99], [-6.49, 3.76, 47.47], [-3.46, 9.67, 45.99], [-2.84, 7.82, 45.34], [-6.36, 3.36, 45.41], [-2.23, 5.97, 44.74], [-2.17, 10.82, 43.34], [-1.58, 8.98, 42.71], [-2.07, 5.48, 42.71], [-0.98, 7.13, 42.09], [-3.92, 11.06, 40.64], [-3.32, 9.21, 40.01], [-0.82, 6.71, 40.02], [-2.72, 7.37, 39.39], [-3.66, 5.29, 37.94], [-2.07, 10.45, 37.31], [-2.56, 6.95, 37.32], [-1.47, 8.6, 36.69], [-2.42, 6.49, 35.25], [-3.75, 10.62, 34.66], [-1.3, 8.08, 34.63], [-3.18, 8.8, 33.88], [-4.11, 6.65, 32.59], [-3.34, 4.75, 31.74], [-3.03, 8.21, 31.94], [-1.78, 9.83, 31.01], [-2.74, 2.49, 48.67], [1.88, 8.65, 48.0], [-4.56, 2.96, 47.99], [-3.49, 4.76, 47.47], [-4.46, 2.67, 45.99], [0.16, 8.82, 45.34], [-3.36, 4.36, 45.41], [0.77, 6.97, 44.74], [-3.17, 3.82, 43.34], [-2.58, 1.98, 42.71], [0.93, 6.48, 42.71], [2.02, 8.13, 42.09], [-4.92, 4.06, 40.64], [-4.32, 2.21, 40.01], [2.18, 7.71, 40.02], [0.28, 8.37, 39.39], [-0.66, 6.3, 37.94], [-3.07, 3.45, 37.31], [0.44, 7.95, 37.32], [-2.47, 1.6, 36.69], [0.57, 7.47, 35.25], [-4.77, 3.63, 34.6], [1.72, 9.1, 34.68], [-0.17, 9.78, 33.93], [-1.15, 7.62, 32.56], [-0.63, 5.86, 30.92], [0.02, 9.17, 32.06], [-2.79, 2.6, 31.01], [0.27, 3.49, 48.67], [-7.12, 5.65, 48.0], [-1.56, 3.96, 47.99], [-0.49, 5.76, 47.47], [-1.46, 3.67, 45.99], [-0.84, 1.82, 45.34], [-0.36, 5.36, 45.41], [3.77, 7.97, 44.74], [-0.17, 4.82, 43.34], [0.43, 2.98, 42.71], [-4.07, 11.48, 42.71], [-6.98, 5.13, 42.09], [-1.92, 5.06, 40.64], [-1.32, 3.21, 40.01], [-6.82, 4.71, 40.02], [-0.72, 1.36, 39.39], [2.34, 7.3, 37.94], [-0.07, 4.45, 37.31], [-0.56, 0.95, 37.32], [0.53, 2.6, 36.69], [-0.41, 0.46, 35.28], [-1.81, 4.62, 34.64], [0.72, 2.11, 34.67], [-1.19, 2.78, 33.98], [1.88, 8.59, 32.63], [2.62, 6.68, 32.24], [-0.96, 2.31, 32.04], [0.14, 3.74, 31.32]], "relaxed_positions_A": [[-4.0, 6.01, 8.28], [-4.0, 4.01, 9.65], [-2.0, 4.01, 11.06], [-2.0, 6.01, 12.48], [-4.0, 6.0, 13.9], [-4.0, 8.0, 15.32], [-2.0, 8.0, 16.73], [-2.0, 6.0, 18.15], [-4.0, 6.0, 19.56], [-4.0, 4.0, 20.97], [-2.0, 4.0, 22.39], [-2.0, 6.0, 23.8], [-4.02, 6.08, 25.19], [-4.05, 4.02, 26.48], [-2.12, 4.14, 27.95], [-2.69, 6.04, 29.38], [-2.81, 6.02, 7.33], [-5.19, 6.01, 7.34], [-4.0, 10.01, 8.28], [-4.0, 8.01, 9.65], [-2.0, 8.01, 11.06], [-2.0, 10.01, 12.48], [-4.0, 10.0, 13.9], [-4.0, 12.0, 15.32], [-6.0, 4.0, 16.73], [-2.0, 10.0, 18.15], [-4.0, 10.0, 19.56], [-4.0, 8.0, 20.97], [-2.0, 8.0, 22.39], [-2.0, 10.0, 23.8], [-4.01, 10.11, 25.21], [-4.06, 8.13, 26.59], [-2.06, 7.94, 27.96], [-1.4, 9.95, 29.19], [-2.81, 10.02, 7.33], [2.81, 6.01, 7.34], [0.01, 2.01, 8.28], [0.0, 0.01, 9.65], [-6.0, 4.01, 11.06], [-6.0, 6.01, 12.48], [0.0, 2.0, 13.9], [0.0, 4.0, 15.32], [-6.0, 8.0, 16.73], [-6.0, 6.0, 18.15], [0.0, 2.0, 19.56], [0.0, 0.0, 20.97], [-6.0, 4.0, 22.39], [-6.0, 6.0, 23.8], [-0.0, 2.02, 25.25], [-0.0, 0.07, 26.73], [-5.93, 4.11, 28.06], [-5.29, 5.98, 29.52], [-6.81, 6.02, 7.33], [-1.19, 2.01, 7.34], [0.01, 6.01, 8.28], [0.0, 4.01, 9.65], [-6.0, 8.01, 11.06], [2.0, 6.01, 12.48], [0.0, 6.0, 13.9], [0.0, 8.0, 15.32], [2.0, 8.0, 16.73], [2.0, 6.0, 18.15], [0.0, 6.0, 19.56], [0.0, 4.0, 20.97], [-6.0, 8.0, 22.39], [2.0, 6.0, 23.8], [0.01, 5.94, 25.23], [0.02, 3.99, 26.73], [-5.94, 7.99, 28.16], [1.45, 6.0, 29.51], [1.19, 6.02, 7.33], [-1.19, 6.01, 7.34], [-4.0, 2.01, 8.28], [0.0, 8.01, 9.65], [2.0, 8.01, 11.06], [-2.0, 2.0, 12.48], [0.0, 10.0, 13.9], [-4.0, 4.0, 15.32], [-2.0, 4.0, 16.73], [-2.0, 2.0, 18.15], [-4.0, 2.0, 19.56], [0.0, 8.0, 20.97], [2.0, 8.0, 22.39], [-2.0, 2.0, 23.8], [-0.0, 9.96, 25.2], [0.01, 7.93, 26.63], [2.0, 8.0, 28.18], [-2.87, 2.15, 29.16], [-2.81, 2.02, 7.33], [-1.19, 10.01, 7.34], [-4.63, 8.38, 48.67], [-4.02, 6.54, 48.01], [1.54, 4.85, 48.0], [2.61, 6.64, 47.48], [1.64, 4.55, 46.0], [-5.74, 6.71, 45.35], [2.74, 6.24, 45.42], [-5.13, 4.86, 44.74], [2.93, 5.71, 43.35], [-4.47, 7.86, 42.72], [-4.97, 4.36, 42.72], [-3.87, 6.02, 42.09], [1.19, 5.95, 40.65], [1.78, 4.1, 40.02], [-3.72, 5.6, 40.02], [-5.62, 6.25, 39.39], [-6.56, 4.18, 37.95], [-4.96, 9.34, 37.32], [-5.46, 5.84, 37.32], [-4.37, 7.49, 36.69], [-5.3, 5.32, 35.29], [1.31, 5.48, 34.67], [-4.19, 6.98, 34.62], [1.92, 3.62, 34.03], [-7.04, 5.41, 32.63], [-6.29, 3.58, 31.91], [-5.96, 7.2, 31.97], [-4.7, 8.71, 31.34], [-1.63, 9.38, 48.67], [-1.02, 7.54, 48.01], [-3.46, 9.85, 48.0], [-6.39, 3.64, 47.48], [-3.36, 9.55, 46.0], [-2.74, 7.71, 45.35], [-6.26, 3.24, 45.42], [-2.13, 5.86, 44.74], [-2.07, 10.71, 43.35], [-1.47, 8.86, 42.72], [-1.97, 5.36, 42.72], [-0.87, 7.02, 42.09], [-3.82, 10.95, 40.65], [-3.22, 9.1, 40.02], [-0.72, 6.6, 40.02], [-2.62, 7.25, 39.39], [-3.56, 5.18, 37.95], [-1.96, 10.34, 37.32], [-2.46, 6.84, 37.32], [-1.36, 8.49, 36.69], [-2.3, 6.33, 35.29], [-3.68, 10.48, 34.58], [-1.19, 7.95, 34.62], [-3.05, 8.63, 33.92], [-4.01, 6.43, 32.66], [-3.29, 4.58, 31.71], [-2.92, 8.0, 31.94], [-1.67, 9.69, 31.04], [-2.63, 2.38, 48.67], [1.98, 8.54, 48.01], [-4.46, 2.85, 48.0], [-3.39, 4.64, 47.48], [-4.36, 2.55, 46.0], [0.26, 8.71, 45.35], [-3.26, 4.24, 45.42], [0.87, 6.86, 44.74], [-3.07, 3.71, 43.35], [-2.47, 1.86, 42.72], [1.03, 6.36, 42.72], [2.13, 8.02, 42.09], [-4.82, 3.94, 40.65], [-4.22, 2.1, 40.02], [2.28, 7.6, 40.02], [0.38, 8.25, 39.39], [-0.56, 6.18, 37.95], [-2.96, 3.33, 37.32], [0.54, 7.84, 37.32], [-2.36, 1.49, 36.69], [0.69, 7.33, 35.29], [-4.67, 3.49, 34.57], [1.84, 8.94, 34.65], [-0.04, 9.63, 33.92], [-1.0, 7.46, 32.62], [-0.65, 5.75, 30.93], [0.13, 8.99, 32.02], [-2.7, 2.47, 31.01], [0.37, 3.38, 48.67], [-7.02, 5.54, 48.01], [-1.46, 3.85, 48.0], [-0.39, 5.64, 47.48], [-1.36, 3.55, 46.0], [-0.74, 1.71, 45.35], [-0.26, 5.24, 45.42], [3.87, 7.86, 44.74], [-0.07, 4.71, 43.35], [0.53, 2.86, 42.72], [-3.97, 11.36, 42.72], [-6.88, 5.02, 42.09], [-1.81, 4.95, 40.65], [-1.22, 3.1, 40.02], [-6.72, 4.6, 40.02], [-0.62, 1.25, 39.39], [2.44, 7.18, 37.95], [0.04, 4.33, 37.32], [-0.46, 0.83, 37.32], [0.64, 2.49, 36.69], [-0.3, 0.31, 35.3], [-1.71, 4.48, 34.63], [0.83, 1.96, 34.64], [-1.09, 2.63, 33.99], [2.02, 8.42, 32.61], [2.66, 6.56, 31.94], [-0.85, 2.2, 32.03], [0.21, 3.71, 31.46]], "largest_force_eV_per_A": 0.044}, "notes_on_the_results": {"warnings": ["Alone, the slab of Ge has rearranged, moving an atom of Ge by 1.2 Å. Its bare levels are that slab's, and the work is measured against it."]}, "run_times": ["structure search with the learned potential PET-MAD and D3 (202 atoms): 352 s on 16 vCPUs (AMD EPYC).", "r²SCAN+rVV10 potentials and edges of a bulk crystal in our DFT code, 2 runs (2 to 4 atoms): 3 to 5 s each on 16 vCPUs (AMD EPYC).", "HSE06 band edges of a bulk crystal in our DFT code, 2 runs (2 to 4 atoms): 4 to 9 s each on 16 vCPUs (AMD EPYC).", "r²SCAN+rVV10 relaxation of a slab in our DFT code, 3 runs (90 to 202 atoms): 93 to 982 s each on 16 vCPUs (AMD EPYC, Intel Xeon).", "r²SCAN+rVV10 single point of a slab in our DFT code (202 atoms): 279 s on 60 vCPUs (AMD EPYC).", "r²SCAN+rVV10 single point of a slab in our DFT code, 2 runs (90 to 112 atoms): 102 to 257 s each on 16 vCPUs (AMD EPYC)."]}